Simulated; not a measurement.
{"reaction": "Ru(CH2CHCH2)2(cod) + Al(CH3)3 → Ru(CH2CHCH2)(CH3)(cod) + Al(CH2CHCH2)(CH3)2", "what": "Exchange of ligands in the gas: CH2CHCH2 on Ru changes places with CH3 on the Al of Al(CH3)3.", "abbreviations": {"cod": "1,5-cyclooctadiene, C8H12", "CH2CHCH2": "allyl"}, "about": "One reaction of two uncharged molecules in the gas. The first is a precursor for atomic layer or chemical vapour deposition, a fragment of one or the product of its earlier exchanges, and the other a co-reactant, etchant, by-product or radical that it may meet. Such reactions run where doses overlap, and are only analogues of those on a surface. The reaction was listed by rule, so the same pair may react faster in another way, and its molecules may never have been made. Each is taken as a monomer, though some, such as BH3 and many of Al's, dimerise. Formulas show which atoms are joined, and no multiple bonds.", "method": {"program": "PySCF 2.15.1, in Gaussian basis sets with density fitting. Elements beyond Kr have scalar-relativistic core potentials, and lighter ones no relativity.", "search": "The learned potential OrbMol-v2 searched each molecule's shapes, conformers and spins. It sought the path from random guesses with the bonds half made, and by drawing the free molecules together, and followed each saddle down on both sides. Isomers of one complex are taken to interconvert freely.", "structures": "The lowest few forms of each molecule and the lowest path's saddles were relaxed in ωB97X-D3(BJ), in def2-TZVP with def2-SVP on C and H. So were that path's intermediates, and the reactants' complex and the deepest one where the potential binds them by over 34 kJ/mol, in one whole spin. That functional also gave the harmonic vibrations (by finite differences), the dipoles, the Mayer bond orders and the Hirshfeld charges, whose free atoms are spherical, spin-restricted Hartree–Fock ones.", "energies": "Single points on those structures in def2-TZVPD, with no counterpoise correction. ωB97M-V is the main method, and each molecule has the spin that is lowest in it. Open shells are unrestricted, and so is a singlet saddle, pair's complex or molecule with a partly filled d shell, where ωB97X-D3(BJ) finds that lower. Those states were tested for stability only in that functional, from which the others start. The d⁰ molecules of Cr, Ru and Os were tested too, unless a doubt says otherwise, but are taken as open shells only where all four functionals prefer that by 8 kJ/mol or more, since exact exchange favours it. Other singlet molecules are restricted and untested. r²SCAN has no exact exchange, and usually puts barriers too low. Spin–orbit coupling is left out, but for the levels of free O, OH and halogen atoms, which are from separate first-order PBE0 runs in our DFT code.", "thermal_terms": "Ideal gases at 1 bar, of rigid rotors with unscaled harmonic vibrations, each in one conformer. The entropy of modes under about 100 cm⁻¹ is damped by Grimme's formula. All the methods share these terms.", "rates": "Transition-state theory from the free reactants over each saddle, with Eckart's tunnelling. That is in series with their meeting, as hard spheres 5 Å across, and with the products' parting, by detailed balance with such a meeting (or for a single product, with its falling apart at kT/h). They're forward rates, in the limit of high pressure, with any complex in a steady state. An error of 10 kJ/mol changes one eightfold at 300 °C. The shared entropies' error can be tenfold too, and isn't in the spread."}, "known_errors": ["Against measurements on small molecules, ωB97M-V missed three of our five marks. Its reaction enthalpies are off by 7 kJ/mol on average (8%) in 27 cases with no transition metal, which passed, and by 20 (24%) in 14 with one, which missed. Its 16 rates of abstraction are off threefold on average, which passed. Its 12 other rates are off twentyfold, and their changes between like cases by 106%, which missed. The worst are its only two of transition metals: Ti(NMe2)4 with NH3 is ten million times too slow, for no known reason, and Fe(CO)4 with H2, which changes spin, 20,000 times too fast. Its 20 activation energies are off by 7 kJ/mol (42%), which missed. In that order CCSD(T), which lacks that Ti case, is off by 6%, 16%, elevenfold, eightfold and 21%. Four more cases have no calculated rate. Nearly all the rates are of silanes and germanes, and none is of Mo, W, Ru, Rh or Ir, nor of an exchange between centres, a silylation, an addition to an oxo or a transfer of O.", "In 47 random cases with a rate, most of them small, a separate search from other random starts gave one over ten times higher in 1 (2%), by 300,000 times, and over ten times lower in 2.", "DFT refines only the potential's lowest saddle for a stage, unless that fails. "], "molecules": {"Ru(CH2CHCH2)2(cod)": {"spin": "singlet", "reacting_bonds": ["Ru–C 2.17 Å, order 0.49; summed over that group's 3 donor atoms, 1.85"], "charges_e": ["Ru +0.40"], "dipole_D": 0.11, "symmetry_number": 2}, "Al(CH3)3": {"spin": "singlet", "reacting_bonds": ["Al–C 1.96 Å, order 1.05"], "dipole_D": 0.01, "symmetry_number": 6}, "Ru(CH2CHCH2)(CH3)(cod)": {"spin": "singlet", "reacting_bonds": ["Ru–C 2.09 Å, order 0.98"], "charges_e": ["Ru +0.46"], "dipole_D": 1.07, "symmetry_number": 1}, "Al(CH2CHCH2)(CH3)2": {"spin": "singlet", "reacting_bonds": ["Al–C 2.00 Å, order 0.89; summed over that group's 3 donor atoms, 1.48"], "charges_e": ["Al +0.49"], "dipole_D": 0.7, "symmetry_number": 1}}, "reaction_enthalpy_at_298_K_kJ_mol": {"ωB97M-V": 128.5, "PW6B95-D3(BJ)": 126.2, "PBE0-D3(BJ)": 119.9, "r²SCAN-D4": 116.7, "range": "11.8 kJ/mol, 10% of their mean size", "signs": "agree"}, "of_which_zero_point_kJ_mol": -4.6, "reaction_entropy_at_298_K_J_mol_K": 33.8, "ωB97M-V_reaction_free_energy_at_1_bar_kJ_mol": {"100 °C": 115.7, "200 °C": 112.0, "300 °C": 108.2, "400 °C": 104.3}, "paths": [{"whole_spin": "singlet", "tries": 184, "path": "The lowest found. A lower one may exist.", "stages": [{"imaginary_mode_cm-1": "104i", "enthalpy_over_the_free_reactants_at_298_K_kJ_mol": {"ωB97M-V": 97.8, "PW6B95-D3(BJ)": 92.0, "PBE0-D3(BJ)": 101.1, "r²SCAN-D4": 104.5, "range": "12.5 kJ/mol, 13% of their mean size", "signs": "agree"}, "of_which_zero_point_kJ_mol": 11.3, "entropy_at_298_K_J_mol_K": -206.8, "parting": ["Ru–C 2.25 Å, order 0.69; summed over that group's 3 donor atoms, 0.72", "Al–C 2.05 Å, order 0.74"], "forming": ["Ru–C 2.41 Å, order 0.42", "Al–C 2.31 Å, order 0.36; summed over that group's 3 donor atoms, 0.80"], "charge_on_the_first_reactants_atoms_e": 0.15, "structure_Å": "Ru 0.00 0.00 0.00; C -2.89 2.24 1.82; H -3.82 2.20 2.39; H -2.07 2.82 2.25; C -2.77 1.63 0.61; H -3.65 1.10 0.23; C -1.56 1.61 -0.22; H -1.01 2.54 -0.05; H -1.89 1.57 -1.26; C 0.91 1.24 1.61; H 0.28 1.85 2.26; H 1.71 1.80 1.11; C 1.06 -0.12 1.93; H 0.43 -0.51 2.73; C 1.69 -1.05 1.07; H 1.57 -2.11 1.33; H 2.63 -0.82 0.59; C 0.79 1.47 -1.43; H 0.85 2.44 -0.92; C 1.79 0.55 -1.16; H 2.56 0.87 -0.45; C 2.24 -0.50 -2.17; H 3.32 -0.67 -2.05; H 2.11 -0.08 -3.18; C 1.49 -1.82 -2.03; H 2.07 -2.51 -1.39; H 1.39 -2.33 -3.01; C 0.12 -1.65 -1.40; H -0.25 -2.57 -0.93; C -0.86 -0.74 -1.84; H -1.90 -1.01 -1.64; C -0.65 0.15 -3.06; H -0.07 -0.41 -3.81; H -1.62 0.35 -3.54; C 0.04 1.49 -2.75; H -0.69 2.31 -2.73; H 0.76 1.76 -3.55; Al -2.27 -0.11 2.05; C -1.35 -1.67 1.08; H -1.67 -2.03 2.09; H -0.42 -2.22 0.98; H -2.09 -2.08 0.38; C -1.60 0.28 3.86; H -0.78 1.00 3.96; H -2.45 0.69 4.44; H -1.30 -0.65 4.37; C -4.12 -0.81 2.02; H -4.46 -1.14 1.02; H -4.86 -0.08 2.39; H -4.20 -1.70 2.68"}, {"no_barrier": "On the potential the free products can fall together into an intermediate with both the old and the new bonds with no barrier. ωB97X-D3(BJ) single points at 15 places on that approach, from +13 to -65 kJ/mol over those molecules in their lowest spins, show none over 4 kJ/mol, though one between two of them wouldn't show, and that functional and basis tend to bind more than ωB97M-V does."}], "lowest_complexes_found": [{"what": "the reactants' complex", "enthalpy_over_the_free_reactants_at_298_K_kJ_mol": {"ωB97M-V": -34.8, "PW6B95-D3(BJ)": -35.0, "PBE0-D3(BJ)": -35.1, "r²SCAN-D4": -34.1, "range": "1.0 kJ/mol, 3% of their mean size", "signs": "agree"}, "entropy_at_298_K_J_mol_K": -169.7, "parting": ["Ru–C 2.16 Å, order 0.47; summed over that group's 3 donor atoms, 1.76", "Al–C 1.97 Å, order 1.05"], "forming": ["Ru–C 4.89 Å, order 0.00", "Al–C 2.58 Å, order 0.20; summed over that group's 3 donor atoms, 0.31"], "charge_on_the_first_reactants_atoms_e": 0.2}, {"what": "an intermediate with both the old and the new bonds", "enthalpy_over_the_free_reactants_at_298_K_kJ_mol": {"ωB97M-V": 40.7, "PW6B95-D3(BJ)": 36.8, "PBE0-D3(BJ)": 47.0, "r²SCAN-D4": 57.1, "range": "20.3 kJ/mol, 45% of their mean size", "signs": "agree"}, "entropy_at_298_K_J_mol_K": -185.4, "parting": ["Ru–C 2.15 Å, order 0.53; summed over that group's 3 donor atoms, 1.77", "Al–C 2.07 Å, order 0.62"], "forming": ["Ru–C 2.32 Å, order 0.55", "Al–C 2.21 Å, order 0.40"], "other_bonds_between_the_two": ["Ru–Al 2.56 Å, order 0.29"], "charge_on_the_first_reactants_atoms_e": 0.14}]}], "rates": {"°C": [100, 200, 300, 400], "log10_rate_constant_cm3_per_molecule_and_s": {"ωB97M-V": [-30.9, -27.7, -25.6, -24.1], "PW6B95-D3(BJ)": [-30.0, -27.1, -25.1, -23.6], "PBE0-D3(BJ)": [-31.3, -28.1, -25.9, -24.4], "r²SCAN-D4": [-31.8, -28.4, -26.2, -24.6], "range": [1.8, 1.3, 1.1, 1.0]}, "ωB97M-V_log10_chance_per_collision": [-21.3, -18.2, -16.2, -14.7], "ωB97M-V_limited_at_300_°C_by": "a saddle", "ωB97M-V_tunnelling_factor_at_the_highest_saddle": [1.0, 1.0, 1.0, 1.0]}, "doubts": ["Some of these results are doubtful; see the notes after them."], "notes_on_the_results": {"doubts": ["On the potential the singlet saddle's descent towards the reactants stops in a strained form, about 82 kJ/mol over them. The way between the two wasn't sought, so the barrier may be higher."]}, "run_times": ["search over shapes, conformers and spins, with the learned potential OrbMol-v2, 2 runs (33 to 37 atoms): 225 to 243 s each on 16 vCPUs (AMD EPYC).", "ωB97X-D3(BJ) relaxations and vibrations, and single points in four functionals, in PySCF, 2 runs (33 to 37 atoms): 6,512 to 7,292 s each on 16 vCPUs (AMD EPYC).", "search over shapes, conformers and spins, with the learned potential OrbMol-v2, 2 runs (13 to 17 atoms): 26 to 109 s each on 4 vCPUs (AMD EPYC).", "ωB97X-D3(BJ) relaxations and vibrations, and single points in four functionals, in PySCF (13 atoms): 320 s on 4 vCPUs (AMD EPYC).", "ωB97X-D3(BJ) relaxations and vibrations, and single points in four functionals, in PySCF (17 atoms): 401 s on 8 vCPUs (AMD EPYC).", "search for a reaction's path, with the learned potential OrbMol-v2 (50 atoms): 8,409 s on 16 vCPUs (AMD EPYC).", "ωB97X-D3(BJ) saddle search and vibrations, and single points in four functionals, in PySCF (50 atoms): 14,500 s on 32 vCPUs (AMD EPYC).", "ωB97X-D3(BJ) single points along a path, in PySCF (50 atoms): 3,138 s on 32 vCPUs (AMD EPYC).", "ωB97X-D3(BJ) relaxation of a complex, its vibrations, and single points in four functionals, in PySCF, 2 runs (50 atoms): 17,686 to 25,576 s each on 32 vCPUs (AMD EPYC).", "search for a reaction's path, with the learned potential OrbMol-v2 (50 atoms): 5,059 s on 32 vCPUs (AMD EPYC)."]}